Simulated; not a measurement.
{"series": "Local modes of C_i–O_i(0) across hosts", "what_changes": "the host", "about": "These values are gathered from the members' own records, and the series may have further members that aren't given here. A pair of members is compared in the methods that have both. The methods disagree on it if two put it in opposite orders, each by more than any stated margin, and it's otherwise too close to tell if one is within that margin. Signs are counted likewise. A percentage is null where the mean size is within the margin. Agreement between methods doesn't show that they're right.", "quantities": [{"quantity": "the harmonic wavenumber of the highest local vibrational mode of the defect's light atoms and their neighbours, in cm⁻¹", "methods_and_checks": ["Plane-wave PAW DFT in VASP, by finite displacements, in cells of 64 to 224 sites. Each method relaxes the defect itself, on one fixed lattice. A mode counts as local only outside the host's phonon bands, so a defect with none may still vibrate faster than one whose mode lies in a gap between them. Another method's value is for the mode that is highest in r²SCAN, though it may not be that method's own highest. It's r²SCAN's value times their ratio, which may be from a smaller cell or fewer k-points. A small v is a vacancy. For modes of heavier atoms, r²SCAN passed a check against 45 measured lines in semiconductors, with none in an oxide. It found no mode for one. Its harmonic values of the rest were 2.0% off on average and 9% at worst, and its changes between defects in one host were 8% off, with the right sign in 269 of the 270 that were over 3%. HSE06 was about 2% off, and PBEsol and RPBE 3 to 4% too low."], "members": [{"member": "4H-SiC", "note": "In r²SCAN it lies 31% above the host's phonon bands. The light atom with the largest share is C (69%), which is nearest to C at 1.52 Å and C at 1.53 Å.", "r²SCAN": 1254.0, "HSE06": 1274.0, "PBEsol": 1244.0, "RPBE": 1235.0}, {"member": "silicon", "note": "In r²SCAN it lies 118% above the host's phonon bands. The light atom with the largest share is C (85%), which is nearest to Si at 1.76 Å and Si at 1.78 Å.", "r²SCAN": 1132.0, "HSE06": 1144.0, "PBEsol": 1096.0, "RPBE": 1104.0}], "agreement": {"margin": 10.0, "all methods": {"on_each_member's_sign": {"agree": 2, "disagree": 0}, "on_each_pair's_order": {"agree": 1, "disagree": 0}}, "HSE06 against r²SCAN": {"on_each_member's_sign": {"agree": 2, "disagree": 0}, "on_each_pair's_order": {"agree": 1, "disagree": 0}, "mean_difference": 16.0, "mean_absolute_difference_as_percent_of_the_mean_size": 1.3, "mean_absolute_difference_in_changes_between_members_as_percent_of_their_mean_size": 6.6}, "PBEsol against r²SCAN": {"on_each_member's_sign": {"agree": 2, "disagree": 0}, "on_each_pair's_order": {"agree": 1, "disagree": 0}, "mean_difference": -23.0, "mean_absolute_difference_as_percent_of_the_mean_size": 1.9, "mean_absolute_difference_in_changes_between_members_as_percent_of_their_mean_size": 21.3}, "RPBE against r²SCAN": {"on_each_member's_sign": {"agree": 2, "disagree": 0}, "on_each_pair's_order": {"agree": 1, "disagree": 0}, "mean_difference": -23.5, "mean_absolute_difference_as_percent_of_the_mean_size": 2.0, "mean_absolute_difference_in_changes_between_members_as_percent_of_their_mean_size": 7.4}}}]}